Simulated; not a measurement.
{"material": "Pnma P₂O₅(100) on F-43m NbFeSb(110)", "family": "junctions of semiconductors and insulators", "design": {"substrate": "NbFeSb", "film": "P2O5", "fit": 1}, "method": "One abrupt interface between two stoichiometric slabs in vacuum, at 0 K, with the film strained to the substrate. Indices are on the axes of each space group's standard setting. Each crystal was relaxed beforehand in r²SCAN+rVV10 in VASP. The learned potential PET-MAD ranked its faces and endings, and with D3 chose the arrangement, and but for magnetic metals and some other magnets set the film's thinning and inner displacements and each slab's far face, which DFT holds as they are. r²SCAN+rVV10 in our DFT code (PAW, 480 eV, dipole correction) relaxed up to 6 Å on each side of the interface, and the same atoms of each slab alone, for up to three pairs of endings. The values are those of the pair with the highest work of separation less the cost of its two cuts, which is the potential's less what the bare slabs gain in DFT. Band edges are those of the unstrained bulk crystals in HSE06, plus any spin–orbit shift from r²SCAN in VASP, lined up by the atoms' potentials in each slab's middle, and followed to the interface along any field there.", "check_against_measurements": {"summary": "The valence offsets were compared with published measurements on 103 pairs, whatever face was measured, and the conduction offsets on 40, many of them derived from measured gaps. They were 0.91 and 0.93 eV off (root mean square). Half of the valence offsets were within 0.38 eV, but 19 missed by over 1 eV, and the worst by 3.9 eV. Sorted afterwards, those with a face that is said to be made neutral by a partly filled plane, or with a warning of a field, did no better than predicting no change, and those with a gap of over 6 eV were about 1.2 eV off. The work and the dipole are unchecked. About a fifth of the library was added after this comparison: most of its magnets, ordered alloys and semimetals, every crystal of over 24 atoms, and those with Pr, Nd or a noble gas.", "properties": {"valence offset": {"bar": "missed, with a mean error in a change of 0.92 eV, against a bar of 0.35 and 1.76 for predicting no change", "least_change_taken_as_resolved": "0.95 eV"}, "conduction offset": {"bar": "missed, with a mean error in a change of 0.70 eV, against a bar of 0.35 and 1.42 for predicting no change", "least_change_taken_as_resolved": "0.95 eV"}}}, "known_limit": "Our DFT code often warns that a k-mesh, which is shifted off Γ, lacks the crystal's symmetry. For 107 bulk crystals with that warning, the HSE06 gaps were within 0.1 eV of VASP's. Its effect on the slabs is untested.", "warnings": ["Only those faces of P₂O₅ that have small cells were tried, so it may have one of lower energy.", "Nothing tests how far the two crystals would react in time, or whether this interface could be grown. Other faces, endings or oxygen contents can give very different values."], "caution": "Some of these results are doubtful; see the notes after them.", "substrate": {"formula": "NbFeSb", "space_group": "F-43m", "lattice_lengths_A": [5.91, 5.91, 5.91], "face": "(110)", "cells_in_the_ending": 1, "outer_planes_before_relaxing": "NbFeSb, NbFeSb at 2.1 Å", "on_the_relaxed_bare_face": "each element's outermost atom lies at a depth of 0.0 Å for Sb, 0.3 Å for Nb and 0.3 Å for Fe", "hse06_gap_eV": 1.26, "r2scan_rvv10_gap_without_spin_orbit_coupling_eV": 0.75, "spin_orbit_coupling_included": true, "bare_ionisation_energy_eV": 4.7, "bare_electron_affinity_eV": 3.44}, "film": {"formula": "P2O5", "space_group": "Pnma", "lattice_lengths_A": [9.046, 4.888, 7.095], "face": "(100)", "cells_in_the_ending": 1, "outer_planes_before_relaxing": "O, P at 1.4 Å, O₃ at 1.7 Å, PO at 2.6 Å", "on_the_relaxed_bare_face": "each element's outermost atom lies at a depth of 0.0 Å for O and 1.3 Å for P", "note": "The lattice lengths are the unstrained crystal's, and the bare levels the strained film's.", "hse06_gap_eV": 7.61, "r2scan_rvv10_gap_without_spin_orbit_coupling_eV": 6.35, "spin_orbit_coupling_included": false, "bare_ionisation_energy_eV": 10.92, "bare_electron_affinity_eV": 3.31}, "fit": "2 cells of P₂O₅(100) on 3 of NbFeSb(110), with [001] along [1-1-2], in 74.1 Å² and 211 atoms; the film is strained by +4.7% and +2.0% in the plane and −2.7% along its normal", "values": {"valence_offset_eV": -6.07, "conduction_offset_eV": 0.28, "work_of_separation_J_per_m2": 0.32, "shortest_distance_across_A": 2.11, "interface_dipole_eV": 0.15, "alignment": "straddling (type I), with the lower conduction edge in NbFeSb and the higher valence edge in NbFeSb"}, "standard_errors": {}, "definitions": {"valence_offset_eV": "The film's valence edge less the substrate's.", "conduction_offset_eV": "The film's conduction edge less the substrate's.", "work_of_separation_J_per_m2": "The energy to part the interface into two relaxed slabs, with the film still strained.", "shortest_distance_across_A": "The shortest distance between an atom of the substrate and one of the film.", "interface_dipole_eV": "How far joining raises the film's levels against the substrate's, from where a common vacuum level puts them."}, "search": ["the learned potential PET-MAD, with D3's dispersion, relaxed 32 placings, and has a work of separation of 0.71 J/m² for this one", "NbFeSb ends, before relaxing and in one cell of its face, in NbFeSb, NbFeSb at 2.1 Å", "P₂O₅ ends, before relaxing and in one cell of its face, in O, P at 1.4 Å, O₃ at 1.7 Å, PO at 2.6 Å"], "other_endings": [], "bonding": "shortest distance across 2.11 Å (O–Fe, the film's atom first); contacts within 1.17 times their covalent radii and 0.7 Å of both atoms' shortest: O–Fe 1.3 per nm² at 2.11 Å, O–Nb 1.3 per nm² at 2.35 Å", "structure": {"cell_A": [[4.179, 5.91, 0.0], [-8.358, 5.91, 0.0], [0.0, 0.0, 56.0]], "symbols": "Nb Fe Sb Nb Fe Sb Nb Fe Sb Nb Fe Sb Nb Fe Sb Nb Fe Sb Nb Fe Sb Nb Fe Sb Nb Fe Sb Nb Fe Sb Nb Fe Sb Nb Fe Sb Nb Fe Sb Nb Fe Sb Nb Fe Sb Nb Fe Sb Nb Fe Sb Nb Fe Sb Nb Fe Sb Nb Fe Sb Nb Fe Sb Nb Fe Sb Nb Fe Sb Nb Fe Sb Nb Fe Sb Nb Fe Sb Nb Fe Sb Nb Fe Sb Nb Fe Sb Nb Fe Sb Nb Fe Sb Nb Fe Sb Nb Fe Sb O P O O O O P P O O O O P O O P O O O O P P O O O O P O O P O O O O P P O O O O P O O P O O O O P P O O O O P O O P O O O O P P O O O O P O O P O O O O P P O O O O P O O P O O O O P P O O O O P O O P O O O O P P O O O O P O", "substrate_atoms": 99, "positions_from_the_learned_potential_A": [[-4.18, 5.96, 7.57], [-2.09, 7.39, 7.63], [-4.18, 8.95, 7.28], [-2.09, 8.87, 9.47], [-4.18, 10.4, 9.54], [-2.09, 5.91, 9.61], [-4.18, 5.93, 11.67], [-2.09, 7.4, 11.68], [-4.18, 8.88, 11.61], [-2.09, 8.87, 13.73], [-4.18, 10.34, 13.73], [-6.27, 5.91, 13.73], [-4.18, 5.91, 15.82], [-2.09, 7.39, 15.82], [-4.18, 8.87, 15.82], [-2.09, 8.87, 17.91], [-4.18, 10.34, 17.91], [-2.09, 5.91, 17.91], [-4.18, 5.91, 20.0], [-2.09, 7.39, 20.0], [-4.18, 8.87, 20.0], [-2.09, 8.87, 22.09], [-4.18, 10.34, 22.09], [-2.09, 5.91, 22.09], [-4.16, 5.92, 24.17], [-2.09, 7.39, 24.18], [-4.17, 8.87, 24.21], [-2.08, 8.86, 26.39], [-4.17, 10.38, 26.25], [-2.08, 5.92, 26.29], [-4.19, 5.97, 28.3], [-2.09, 7.36, 28.38], [-4.3, 8.98, 28.48], [-0.0, 0.05, 7.57], [-6.27, 7.39, 7.63], [-0.0, 3.04, 7.28], [2.09, 2.96, 9.47], [0.0, 4.49, 9.54], [-6.27, 5.91, 9.61], [0.0, 0.02, 11.67], [-6.27, 7.4, 11.68], [-0.0, 2.97, 11.61], [2.09, 2.96, 13.73], [0.0, 4.43, 13.73], [2.09, 5.91, 13.73], [-8.36, 5.91, 15.82], [-6.27, 7.39, 15.82], [0.0, 2.96, 15.82], [2.09, 2.96, 17.91], [0.0, 4.43, 17.91], [-6.27, 5.91, 17.91], [0.0, 0.0, 20.0], [-6.27, 7.39, 20.0], [0.0, 2.96, 20.0], [-6.27, 8.87, 22.09], [0.0, 4.43, 22.09], [-6.27, 5.91, 22.09], [-0.0, 0.01, 24.15], [-6.27, 7.39, 24.14], [-0.01, 2.97, 24.19], [2.06, 2.94, 26.29], [-0.01, 4.47, 26.29], [-6.25, 5.88, 26.19], [0.03, 0.05, 28.18], [-6.29, 7.36, 28.16], [-0.02, 2.97, 28.49], [-0.0, 5.96, 7.57], [-2.09, 1.48, 7.63], [-4.18, 3.04, 7.28], [-2.09, 2.96, 9.47], [-4.18, 4.49, 9.54], [2.09, 5.91, 9.61], [0.0, 5.93, 11.67], [-2.09, 1.49, 11.68], [-4.18, 2.97, 11.61], [-2.09, 2.96, 13.73], [-4.18, 4.43, 13.73], [-2.09, 5.91, 13.73], [0.0, 5.91, 15.82], [-2.09, 1.48, 15.82], [-4.18, 2.96, 15.82], [-2.09, 2.96, 17.91], [-4.18, 4.43, 17.91], [2.09, 5.91, 17.91], [0.0, 5.91, 20.0], [-2.09, 1.48, 20.0], [-4.18, 2.96, 20.0], [-2.09, 2.96, 22.09], [-4.18, 4.43, 22.09], [2.09, 5.91, 22.09], [-0.01, 5.92, 24.17], [2.08, 7.39, 24.14], [-4.19, 2.97, 24.22], [-2.08, 2.95, 26.3], [-4.18, 4.48, 26.31], [2.07, 5.88, 26.19], [0.04, 5.94, 28.32], [2.1, 7.37, 28.14], [-4.1, 3.05, 28.55], [-1.09, 5.8, 48.72], [-1.42, 5.32, 47.4], [-3.0, 5.29, 47.11], [-0.91, 3.83, 47.12], [0.55, 8.12, 47.16], [-0.85, 6.13, 46.15], [0.08, 3.02, 46.17], [0.06, 7.43, 45.99], [-0.83, 1.74, 45.91], [0.62, 3.78, 45.07], [3.25, 5.32, 45.07], [1.19, 6.77, 45.06], [2.74, 6.79, 44.74], [-2.53, 3.77, 44.32], [-1.16, 1.27, 43.36], [-2.26, 4.15, 42.94], [-2.74, 5.62, 42.59], [-0.7, 4.16, 42.61], [-0.16, 7.16, 42.63], [-2.88, 3.27, 41.79], [0.4, 3.48, 41.69], [0.4, 7.91, 41.52], [1.31, 4.74, 41.42], [-0.15, 2.74, 40.58], [3.48, 5.64, 40.6], [1.45, 7.08, 40.63], [1.93, 5.62, 40.28], [-1.18, 5.7, 39.91], [1.65, 5.24, 38.9], [-1.46, 5.31, 38.54], [-3.01, 5.29, 38.21], [-0.97, 3.85, 38.19], [0.62, 8.18, 38.22], [-0.84, 6.19, 37.38], [0.07, 3.03, 37.3], [0.07, 7.46, 37.11], [-0.84, 1.76, 37.03], [0.62, 3.77, 36.18], [3.2, 5.32, 36.22], [1.17, 6.77, 36.2], [2.72, 6.79, 35.9], [-2.52, 3.81, 35.6], [-1.2, 1.26, 34.5], [-2.25, 4.18, 34.24], [-2.79, 5.61, 33.82], [-0.7, 4.19, 33.84], [-0.18, 7.09, 33.84], [-2.87, 3.28, 33.09], [0.35, 3.49, 32.89], [0.42, 7.94, 32.84], [1.31, 4.77, 32.65], [-0.2, 2.87, 31.7], [3.41, 5.54, 31.5], [1.45, 7.17, 31.87], [1.82, 5.69, 31.49], [1.28, 5.41, 30.15], [-5.27, 8.76, 48.72], [-5.6, 8.28, 47.4], [1.18, 2.34, 47.11], [-5.09, 6.78, 47.12], [-3.63, 11.07, 47.16], [-5.03, 9.09, 46.15], [-4.1, 5.97, 46.17], [-4.12, 10.38, 45.99], [-5.01, 4.7, 45.91], [-3.56, 6.73, 45.07], [-0.93, 8.27, 45.07], [-2.99, 9.72, 45.06], [-1.44, 9.74, 44.74], [-6.71, 6.73, 44.32], [-5.34, 4.22, 43.36], [-6.43, 7.11, 42.94], [1.44, 2.66, 42.59], [-4.88, 7.12, 42.61], [-4.34, 10.12, 42.63], [-7.05, 6.22, 41.79], [-3.78, 6.43, 41.69], [-3.78, 10.86, 41.52], [-2.87, 7.7, 41.42], [-4.33, 5.7, 40.58], [-0.7, 8.6, 40.6], [-2.73, 10.04, 40.63], [-2.25, 8.58, 40.28], [-5.36, 8.65, 39.91], [-2.53, 8.2, 38.9], [-5.64, 8.27, 38.54], [1.17, 2.33, 38.21], [-5.15, 6.81, 38.19], [-3.56, 11.14, 38.22], [-5.02, 9.14, 37.38], [-4.11, 5.98, 37.3], [-4.11, 10.41, 37.11], [-5.02, 4.72, 37.03], [-3.56, 6.72, 36.18], [-0.98, 8.27, 36.22], [-3.01, 9.72, 36.2], [-1.46, 9.74, 35.9], [-6.85, 6.58, 35.37], [-5.35, 4.19, 34.5], [-6.53, 7.03, 34.03], [1.37, 2.61, 33.71], [-4.97, 7.04, 33.72], [-4.4, 10.09, 33.64], [-7.12, 6.2, 32.78], [-3.77, 6.43, 32.89], [-3.83, 10.83, 32.54], [-2.89, 7.77, 32.8], [-4.14, 5.8, 31.63], [-0.68, 8.67, 31.9], [-2.84, 9.96, 31.58], [-2.21, 8.49, 31.58], [-2.36, 7.73, 30.34]], "relaxed_positions_A": [[-4.18, 5.96, 7.57], [-2.09, 7.39, 7.63], [-4.18, 8.95, 7.28], [-2.09, 8.87, 9.47], [-4.18, 10.4, 9.54], [-2.09, 5.91, 9.61], [-4.18, 5.93, 11.67], [-2.09, 7.4, 11.68], [-4.18, 8.88, 11.61], [-2.09, 8.87, 13.73], [-4.18, 10.34, 13.73], [-6.27, 5.91, 13.73], [-4.18, 5.91, 15.82], [-2.09, 7.39, 15.82], [-4.18, 8.87, 15.82], [-2.09, 8.87, 17.91], [-4.18, 10.34, 17.91], [-2.09, 5.91, 17.91], [-4.18, 5.91, 20.0], [-2.09, 7.39, 20.0], [-4.18, 8.87, 20.0], [-2.09, 8.87, 22.09], [-4.18, 10.34, 22.09], [-2.09, 5.91, 22.09], [-4.17, 5.92, 24.16], [-2.1, 7.38, 24.19], [-4.18, 8.87, 24.2], [-2.09, 8.83, 26.35], [-4.18, 10.38, 26.28], [-2.1, 5.89, 26.26], [-4.22, 5.9, 28.28], [-2.11, 7.31, 28.35], [-4.26, 8.93, 28.42], [-0.0, 0.05, 7.57], [-6.27, 7.39, 7.63], [-0.0, 3.04, 7.28], [2.09, 2.96, 9.47], [0.0, 4.49, 9.54], [-6.27, 5.91, 9.61], [0.0, 0.02, 11.67], [-6.27, 7.4, 11.68], [-0.0, 2.97, 11.61], [2.09, 2.96, 13.73], [0.0, 4.43, 13.73], [2.09, 5.91, 13.73], [-8.36, 5.91, 15.82], [-6.27, 7.39, 15.82], [0.0, 2.96, 15.82], [2.09, 2.96, 17.91], [0.0, 4.43, 17.91], [-6.27, 5.91, 17.91], [0.0, 0.0, 20.0], [-6.27, 7.39, 20.0], [0.0, 2.96, 20.0], [-6.27, 8.87, 22.09], [0.0, 4.43, 22.09], [-6.27, 5.91, 22.09], [-0.0, 0.01, 24.15], [-6.28, 7.39, 24.16], [-0.01, 2.97, 24.19], [2.06, 2.91, 26.3], [-0.01, 4.46, 26.3], [-6.26, 5.87, 26.18], [0.03, 0.0, 28.2], [-6.3, 7.32, 28.19], [-0.03, 2.95, 28.48], [-0.0, 5.96, 7.57], [-2.09, 1.48, 7.63], [-4.18, 3.04, 7.28], [-2.09, 2.96, 9.47], [-4.18, 4.49, 9.54], [2.09, 5.91, 9.61], [0.0, 5.93, 11.67], [-2.09, 1.49, 11.68], [-4.18, 2.97, 11.61], [-2.09, 2.96, 13.73], [-4.18, 4.43, 13.73], [-2.09, 5.91, 13.73], [0.0, 5.91, 15.82], [-2.09, 1.48, 15.82], [-4.18, 2.96, 15.82], [-2.09, 2.96, 17.91], [-4.18, 4.43, 17.91], [2.09, 5.91, 17.91], [0.0, 5.91, 20.0], [-2.09, 1.48, 20.0], [-4.18, 2.96, 20.0], [-2.09, 2.96, 22.09], [-4.18, 4.43, 22.09], [2.09, 5.91, 22.09], [-0.01, 5.92, 24.17], [2.08, 7.38, 24.16], [-4.19, 2.96, 24.21], [-2.1, 2.9, 26.33], [-4.19, 4.46, 26.31], [2.07, 5.86, 26.19], [0.01, 5.9, 28.29], [2.07, 7.36, 28.15], [-4.17, 3.01, 28.48], [-1.08, 5.8, 48.8], [-1.41, 5.32, 47.49], [-2.98, 5.29, 47.2], [-0.9, 3.83, 47.2], [0.57, 8.11, 47.24], [-0.83, 6.13, 46.24], [0.1, 3.01, 46.26], [0.08, 7.42, 46.07], [-0.81, 1.74, 45.99], [0.64, 3.77, 45.15], [3.26, 5.32, 45.15], [1.21, 6.77, 45.15], [2.76, 6.78, 44.82], [-2.51, 3.77, 44.4], [-1.14, 1.26, 43.45], [-2.24, 4.15, 43.02], [-2.72, 5.62, 42.67], [-0.69, 4.16, 42.7], [-0.14, 7.16, 42.71], [-2.86, 3.27, 41.87], [0.42, 3.47, 41.78], [0.42, 7.9, 41.6], [1.33, 4.74, 41.51], [-0.13, 2.74, 40.67], [3.5, 5.64, 40.69], [1.47, 7.08, 40.71], [1.95, 5.62, 40.36], [-1.16, 5.7, 39.99], [1.67, 5.24, 38.99], [-1.44, 5.31, 38.62], [-2.99, 5.29, 38.29], [-0.95, 3.85, 38.27], [0.64, 8.18, 38.31], [-0.83, 6.19, 37.47], [0.09, 3.03, 37.38], [0.08, 7.45, 37.2], [-0.82, 1.76, 37.11], [0.64, 3.77, 36.27], [3.22, 5.32, 36.31], [1.19, 6.76, 36.28], [2.74, 6.79, 35.96], [-2.47, 3.8, 35.64], [-1.18, 1.26, 34.58], [-2.21, 4.18, 34.26], [-2.75, 5.63, 33.9], [-0.67, 4.21, 33.88], [-0.11, 7.13, 33.93], [-2.83, 3.29, 33.13], [0.38, 3.49, 32.9], [0.44, 7.94, 32.86], [1.32, 4.76, 32.63], [-0.2, 2.78, 31.78], [3.46, 5.58, 31.62], [1.44, 7.16, 31.9], [1.87, 5.69, 31.48], [1.41, 5.42, 30.12], [-5.26, 8.76, 48.8], [-5.59, 8.28, 47.49], [1.19, 2.34, 47.2], [-5.08, 6.78, 47.2], [-3.61, 11.07, 47.24], [-5.01, 9.09, 46.24], [-4.08, 5.97, 46.26], [-4.1, 10.38, 46.07], [-4.99, 4.7, 45.99], [-3.54, 6.73, 45.15], [-0.91, 8.27, 45.15], [-2.97, 9.72, 45.15], [-1.42, 9.74, 44.82], [-6.69, 6.73, 44.4], [-5.32, 4.22, 43.45], [-6.42, 7.1, 43.02], [1.46, 2.66, 42.67], [-4.87, 7.11, 42.7], [-4.32, 10.12, 42.71], [-7.04, 6.22, 41.87], [-3.76, 6.43, 41.78], [-3.76, 10.86, 41.6], [-2.85, 7.7, 41.51], [-4.31, 5.7, 40.67], [-0.68, 8.59, 40.69], [-2.71, 10.04, 40.71], [-2.23, 8.58, 40.36], [-5.34, 8.65, 39.99], [-2.51, 8.19, 38.99], [-5.62, 8.27, 38.62], [1.19, 2.33, 38.29], [-5.13, 6.81, 38.27], [-3.54, 11.14, 38.31], [-5.0, 9.14, 37.47], [-4.09, 5.98, 37.38], [-4.1, 10.41, 37.2], [-5.0, 4.72, 37.11], [-3.54, 6.72, 36.27], [-0.96, 8.27, 36.31], [-2.99, 9.72, 36.28], [-1.44, 9.74, 35.96], [-6.81, 6.64, 35.46], [-5.33, 4.2, 34.58], [-6.49, 7.05, 34.1], [1.41, 2.63, 33.78], [-4.93, 7.07, 33.84], [-4.34, 10.12, 33.74], [-7.06, 6.2, 32.88], [-3.74, 6.45, 32.96], [-3.79, 10.83, 32.6], [-2.86, 7.78, 32.87], [-4.17, 5.78, 31.75], [-0.66, 8.67, 31.97], [-2.81, 9.97, 31.66], [-2.2, 8.48, 31.6], [-2.37, 7.66, 30.41]], "largest_force_eV_per_A": 0.074}, "notes_on_the_results": {"warnings": ["Alone, the slab of NbFeSb has states deep in its gap, as a face that isn't fully reconstructed does. Its bare levels, the dipole and the work may therefore be far from a real surface's, and so may the line-up where the crystals hardly bond.", "The joined cell has next to no gap in r²SCAN, so the offsets depend on how the states there are filled."]}, "run_times": ["structure search with the learned potential PET-MAD and D3 (211 atoms): 639 s on 16 vCPUs (AMD EPYC).", "r²SCAN+rVV10 potentials and edges of a bulk crystal in our DFT code, 2 runs (3 to 28 atoms): 3 to 7 s each on 16 vCPUs (AMD EPYC).", "HSE06 band edges of a bulk crystal in our DFT code (3 atoms): 11 s on 16 vCPUs (AMD EPYC).", "HSE06 band edges of a bulk crystal in our DFT code (28 atoms): 6 s on 60 vCPUs (AMD EPYC).", "r²SCAN+rVV10 relaxation of a slab in our DFT code, 3 runs (99 to 211 atoms): 218 to 1,211 s each on 16 vCPUs (Intel Xeon).", "r²SCAN+rVV10 single point of a slab in our DFT code, 3 runs (99 to 211 atoms): 45 to 766 s each on 16 vCPUs (Intel Xeon)."]}